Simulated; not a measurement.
{"material": "Fm-3m Ir(100) on I4/mmm Ba₂HfS₄(101)", "family": "metals on semiconductors and insulators", "design": {"substrate": "Ba2HfS4", "film": "Ir", "fit": 1}, "method": "One abrupt interface between two stoichiometric slabs in vacuum, at 0 K, with the film strained to the substrate. Indices are on the axes of each space group's standard setting. Each crystal was relaxed beforehand in r²SCAN+rVV10 in VASP. The learned potential PET-MAD ranked its faces and endings, and with D3 chose the arrangement, and but for magnetic metals and some other magnets set the film's thinning and inner displacements and each slab's far face, which DFT holds as they are. r²SCAN+rVV10 in our DFT code (PAW, 480 eV, dipole correction) relaxed up to 6 Å on each side of the interface, and the same atoms of each slab alone, for up to three pairs of endings. The values are those of the pair with the highest work of separation less the cost of its two cuts, which is the potential's less what the bare slabs gain in DFT. Band edges are those of the unstrained bulk crystals in HSE06, plus any spin–orbit shift from r²SCAN in VASP, lined up by the atoms' potentials in each slab's middle, and followed to the interface along any field there.", "check_against_measurements": {"summary": "The barriers were compared with published measurements on 249 pairs, whatever face was measured and with a pair's two barriers related by its measured gap, and were 0.45 eV off for electrons and 0.53 for holes (root mean square), with the largest misses on wide gaps. Their differences between two substrates under one metal beat predicting none, though for electrons only narrowly without the gaps of over 5 eV, but those between two metals on one substrate didn't: they were 0.44 eV off against 0.38, though 70% of those measured at 0.2 eV or more had the right sign. The works were compared with those of 62 pairs, mostly from liquid drops on ceramics or glass and then raised by 28% (the median by which the solid metals' calculated surface energies exceed their liquids' measured surface tensions), and were 0.76 J/m² too high on average, most of all on nitrides, SiC and diamond, and their differences were worse than predicting none (1.04 against 0.54 J/m²). The dipole is unchecked. Where two metals' barriers were calculated to differ by 0.65 eV or more, the measured difference was typically a third of that, so a ranking of metals is the calculation's, and may not hold in real contacts. The 25 electron barriers that were calculated at 0.6 eV or less, with 1.5 eV or more for holes, were 0.5 eV too low on average. About a fifth of the library was added after this comparison: most of its magnets, ordered alloys and semimetals, every crystal of over 24 atoms, and those with Pr, Nd or a noble gas. Eleven electron barriers with those metals, seven of them Cr's, were then 0.77 eV off, or 0.43 without Cr on BN, which was 2.2 eV too low. Three more were stopped unfinished.", "properties": {"electron barrier": {"bar": "missed, with an error in a change of substrate of 0.63 eV, against a bar of 0.40 and 1.31 for predicting no change", "least_change_taken_as_resolved": "0.65 eV"}, "hole barrier": {"bar": "missed, with an error in a change of substrate of 0.80 eV, against a bar of 0.40 and 1.71 for predicting no change", "least_change_taken_as_resolved": "0.8 eV"}}, "failed": {"a barrier's change between two metals on one substrate": "an error of 0.44 eV, against a bar of 0.40 and 0.38 for predicting no change", "work of separation": "an error in a change of 1.04 J/m², against a bar of 0.45 and 0.54 for predicting no change"}}, "known_limit": "Against measurements of liquid metals on crystals with a gap, this method's works of separation did worse than predicting no change. They are those of ideal, clean faces, and can be many times the measured ones, above all on diamond, SiC and nitrides. Our DFT code often warns that a k-mesh, which is shifted off Γ, lacks the crystal's symmetry. For 107 bulk crystals with that warning, the HSE06 gaps were within 0.1 eV of VASP's. Its effect on the slabs is untested.", "warnings": ["Nothing tests how far the two crystals would react in time, or whether this interface could be grown. Other faces, endings or oxygen contents can give very different values."], "caution": "Some of these results are doubtful; see the notes after them.", "substrate": {"formula": "Ba2HfS4", "space_group": "I4/mmm", "lattice_lengths_A": [4.922, 4.922, 15.737], "face": "(101)", "cells_in_the_ending": 2, "outer_planes_before_relaxing": "Ba, S₂ at 0.9 Å, Hf₂S₂ at 1.7 Å, S₂ at 2.4 Å", "on_the_relaxed_bare_face": "each element's outermost atom lies at a depth of 0.0 Å for Ba, 0.5 Å for S and 1.2 Å for Hf", "hse06_gap_eV": 1.62, "r2scan_rvv10_gap_without_spin_orbit_coupling_eV": 1.15, "spin_orbit_coupling_included": true, "bare_ionisation_energy_eV": 5.16, "bare_electron_affinity_eV": 3.54}, "film": {"formula": "Ir", "space_group": "Fm-3m", "lattice_lengths_A": [3.833, 3.833, 3.833], "face": "(100)", "cells_in_the_ending": 1, "outer_planes_before_relaxing": "Ir, Ir at 1.9 Å", "note": "The lattice lengths are the unstrained crystal's, and the bare levels the strained film's.", "bare_work_function_eV": 5.71}, "fit": "11 cells of Ir(100) on 2 of Ba₂HfS₄(101), with [012] along [11-1], in 81.2 Å² and 147 atoms; the film is strained by +1.5% and −1.0% in the plane and −0.1% along its normal", "values": {"electron_barrier_eV": -0.21, "hole_barrier_eV": 1.83, "work_of_separation_J_per_m2": 2.39, "shortest_distance_across_A": 2.32, "interface_dipole_eV": 2.38}, "standard_errors": {"electron_barrier_eV": 0.21, "hole_barrier_eV": 0.21, "interface_dipole_eV": 0.21}, "definitions": {"electron_barrier_eV": "The substrate's conduction edge less the Fermi level.", "hole_barrier_eV": "The Fermi level less the substrate's valence edge.", "work_of_separation_J_per_m2": "The energy to part the interface into two relaxed slabs, with the film still strained.", "shortest_distance_across_A": "The shortest distance between an atom of the substrate and one of the film.", "interface_dipole_eV": "How far joining raises the film's levels against the substrate's, from where a common vacuum level puts them.", "standard_errors": "Rough allowances for tied endings, a field in a slab, charge in r²SCAN's bands or a semimetal's gap on the k-mesh. They aren't statistical, and leave out the method's own error."}, "search": ["the learned potential PET-MAD, with D3's dispersion, relaxed 30 placings of 3 pairs of endings, and has a work of separation of 2.27 J/m² for this one", "Ba₂HfS₄(101) is made neutral by a partly filled outer plane, and ends, before relaxing and in 2 cells of its face, in Ba, S₂ at 0.9 Å, Hf₂S₂ at 1.7 Å, S₂ at 2.4 Å"], "other_endings": ["in the same DFT with Ba₂HfS₄ ending in S, Ba₂ at 0.7 Å, S₂ at 1.6 Å, Hf₂S₂ at 2.3 Å, which ranks 0.58 J/m² behind: electron barrier −0.27 eV, hole barrier 1.90 eV, dipole +2.34 eV and work of separation 1.80 J/m², with a bare ionisation energy of 5.27 eV for Ba₂HfS₄ and Ir–S nearest across (its joined cell's furthest atom, of Ba, moved 1.33 Å; less sure, for charge in r²SCAN's own bands, a negative barrier and a rearranged joined cell)", "in the same DFT with Ba₂HfS₄ ending in Ba, S₂ at 0.7 Å, Ba₂ at 1.3 Å, S₂ at 2.3 Å, which ranks 0.85 J/m² behind: electron barrier −0.12 eV, hole barrier 1.75 eV, dipole +3.08 eV and work of separation 1.54 J/m², with a bare ionisation energy of 4.38 eV for Ba₂HfS₄ and Ir–S nearest across (its joined cell's furthest atom, of Ba, moved 1.46 Å; less sure, for charge in r²SCAN's own bands, a negative barrier and a rearranged joined cell)"], "bonding": "shortest distance across 2.32 Å (Ir–S, the film's atom first); contacts within 1.17 times their covalent radii and 0.7 Å of both atoms' shortest: Ir–S 12.3 per nm² at 2.32–2.49 Å, Ir–Hf 7.4 per nm² at 2.68–2.93 Å, Ir–Ba 2.5 per nm² at 2.93–3.50 Å", "structure": {"cell_A": [[-2.461, 8.245, 0.0], [-9.844, 0.0, 0.0], [0.0, 0.0, 50.4]], "symbols": "Ba S S Ba Ba S S Hf S Hf S S S Ba Ba S S Ba Ba S S Hf S Hf S S S Ba Ba S S Ba Ba S S Hf S Hf S S S Ba Ba S S Ba Ba S S Hf S Hf S S S Ba Ba S S Ba Ba S S Hf S Hf S S S Ba Ir Ir Ir Ir Ir Ir Ir Ir Ir Ir Ir Ir Ir Ir Ir Ir Ir Ir Ir Ir Ir Ir Ir Ir Ir Ir Ir Ir Ir Ir Ir Ir Ir Ir Ir Ir Ir Ir Ir Ir Ir Ir Ir Ir Ir Ir Ir Ir Ir Ir Ir Ir Ir Ir Ir Ir Ir Ir Ir Ir Ir Ir Ir Ir Ir Ir Ir Ir Ir Ir Ir Ir Ir Ir Ir Ir Ir", "substrate_atoms": 70, "positions_from_the_learned_potential_A": [[-7.38, 4.72, 7.68], [-9.62, 6.88, 7.9], [-5.14, 6.89, 7.91], [-9.84, 0.33, 8.98], [-4.93, 0.47, 9.2], [-9.56, 3.41, 9.5], [-5.21, 3.46, 9.53], [-9.87, 5.87, 10.15], [-2.46, 5.72, 10.21], [-4.91, 5.89, 10.16], [-7.39, 5.95, 10.52], [-7.49, 0.06, 11.15], [-2.35, 0.1, 11.14], [-7.41, 3.07, 12.05], [-2.44, 3.05, 12.09], [-9.89, 5.14, 12.63], [-4.88, 5.16, 12.63], [-2.46, 7.28, 13.32], [-7.38, 7.28, 13.32], [-9.84, 1.97, 14.24], [-4.92, 1.97, 14.24], [-9.84, 4.41, 15.0], [-2.46, 4.41, 15.0], [-4.92, 4.41, 15.0], [-7.38, 4.41, 15.0], [-9.84, 6.85, 15.77], [-4.92, 6.85, 15.77], [-7.38, 1.54, 16.69], [-2.46, 1.54, 16.69], [-9.84, 3.67, 17.35], [-4.92, 3.67, 17.35], [-2.46, 5.81, 18.02], [-7.38, 5.81, 18.02], [-9.84, 0.5, 18.94], [-4.92, 0.5, 18.94], [-9.84, 2.94, 19.7], [-2.46, 2.94, 19.7], [-4.92, 2.94, 19.7], [-7.38, 2.94, 19.7], [-9.84, 5.38, 20.47], [-4.92, 5.38, 20.47], [-7.38, 0.07, 21.38], [-2.46, 0.07, 21.38], [-9.84, 2.2, 22.05], [-4.92, 2.2, 22.05], [-2.46, 4.34, 22.72], [-7.38, 4.34, 22.72], [-2.46, 7.27, 23.64], [-7.38, 7.27, 23.64], [-9.84, 1.47, 24.4], [-2.46, 1.47, 24.4], [-4.92, 1.47, 24.4], [-7.38, 1.47, 24.4], [-9.85, 3.86, 25.11], [-4.93, 3.89, 25.17], [-9.88, 6.86, 25.84], [-4.91, 6.93, 25.69], [-9.84, 0.74, 26.85], [-4.9, 0.84, 26.88], [-2.21, 2.7, 27.39], [-7.51, 2.64, 27.29], [-2.35, 5.73, 27.54], [-7.52, 5.69, 27.49], [-2.49, 7.61, 29.18], [-4.98, 8.14, 28.96], [-7.47, 7.58, 28.99], [-9.91, 7.99, 29.03], [-9.33, 3.33, 29.89], [-5.41, 2.42, 30.0], [-4.91, 4.98, 28.63], [-3.51, 2.13, 42.72], [-3.85, 0.26, 40.9], [-3.52, 2.13, 38.98], [-3.85, 0.26, 37.05], [-3.5, 2.13, 35.14], [-3.85, 0.26, 33.24], [-3.49, 2.17, 31.35], [-5.75, 0.63, 42.72], [-8.55, 7.0, 40.9], [-5.75, 0.63, 38.98], [-8.55, 7.01, 37.05], [-5.76, 0.65, 35.15], [-8.55, 7.0, 33.22], [-5.71, 0.56, 31.36], [-9.55, 1.38, 42.72], [-2.51, 7.75, 40.9], [-9.56, 1.38, 38.98], [-2.51, 7.76, 37.05], [-9.55, 1.38, 35.12], [-2.51, 7.77, 33.14], [-9.55, 1.4, 31.28], [-4.4, 8.13, 42.72], [-4.74, 6.25, 40.9], [-4.41, 8.13, 38.98], [-4.75, 6.26, 37.05], [-4.4, 8.15, 35.12], [-4.71, 6.29, 33.2], [-4.37, 8.12, 31.22], [-6.64, 6.63, 42.72], [-6.98, 4.76, 40.9], [-6.65, 6.63, 38.98], [-6.98, 4.76, 37.05], [-6.65, 6.63, 35.13], [-7.01, 4.76, 33.26], [-6.66, 6.61, 31.4], [-10.44, 7.38, 42.72], [-10.78, 5.5, 40.9], [-10.45, 7.38, 38.98], [-10.79, 5.51, 37.05], [-10.45, 7.37, 35.11], [-10.77, 5.53, 33.18], [-10.47, 7.37, 31.24], [-2.84, 5.88, 42.72], [-3.18, 4.01, 40.9], [-2.84, 5.88, 38.98], [-3.18, 4.01, 37.05], [-2.84, 5.87, 35.13], [-3.15, 3.98, 33.25], [-2.85, 5.85, 31.35], [-5.08, 4.38, 42.72], [-5.41, 2.51, 40.9], [-5.08, 4.38, 38.98], [-5.42, 2.51, 37.05], [-5.1, 4.4, 35.14], [-5.43, 2.5, 33.28], [-5.08, 4.4, 31.48], [-8.88, 5.13, 42.72], [-9.22, 3.26, 40.9], [-8.88, 5.13, 38.98], [-9.22, 3.26, 37.05], [-8.9, 5.12, 35.15], [-9.23, 3.28, 33.23], [-8.86, 5.15, 31.32], [-1.27, 3.63, 42.72], [-1.61, 1.76, 40.9], [-1.28, 3.63, 38.98], [-1.61, 1.76, 37.05], [-1.29, 3.63, 35.13], [-1.6, 1.74, 33.16], [-1.33, 3.65, 31.32], [-7.31, 2.88, 42.72], [-7.65, 1.01, 40.9], [-7.32, 2.88, 38.98], [-7.66, 1.01, 37.05], [-7.33, 2.87, 35.13], [-7.67, 0.99, 33.21], [-7.32, 2.9, 31.3]], "relaxed_positions_A": [[-7.38, 4.72, 7.68], [-9.62, 6.88, 7.9], [-5.14, 6.89, 7.91], [-9.84, 0.33, 8.98], [-4.93, 0.47, 9.2], [-9.56, 3.41, 9.5], [-5.21, 3.46, 9.53], [-9.87, 5.87, 10.15], [-2.46, 5.72, 10.21], [-4.91, 5.89, 10.16], [-7.39, 5.95, 10.52], [-7.49, 0.06, 11.15], [-2.35, 0.1, 11.14], [-7.41, 3.07, 12.05], [-2.44, 3.05, 12.09], [-9.89, 5.14, 12.63], [-4.88, 5.16, 12.63], [-2.46, 7.28, 13.32], [-7.38, 7.28, 13.32], [-9.84, 1.97, 14.24], [-4.92, 1.97, 14.24], [-9.84, 4.41, 15.0], [-2.46, 4.41, 15.0], [-4.92, 4.41, 15.0], [-7.38, 4.41, 15.0], [-9.84, 6.85, 15.77], [-4.92, 6.85, 15.77], [-7.38, 1.54, 16.69], [-2.46, 1.54, 16.69], [-9.84, 3.67, 17.35], [-4.92, 3.67, 17.35], [-2.46, 5.81, 18.02], [-7.38, 5.81, 18.02], [-9.84, 0.5, 18.94], [-4.92, 0.5, 18.94], [-9.84, 2.94, 19.7], [-2.46, 2.94, 19.7], [-4.92, 2.94, 19.7], [-7.38, 2.94, 19.7], [-9.84, 5.38, 20.47], [-4.92, 5.38, 20.47], [-7.38, 0.07, 21.38], [-2.46, 0.07, 21.38], [-9.84, 2.2, 22.05], [-4.92, 2.2, 22.05], [-2.46, 4.34, 22.72], [-7.38, 4.34, 22.72], [-2.46, 7.27, 23.64], [-7.38, 7.27, 23.64], [-9.84, 1.47, 24.4], [-2.46, 1.47, 24.4], [-4.92, 1.47, 24.4], [-7.38, 1.47, 24.4], [-9.85, 3.88, 25.07], [-4.93, 3.91, 25.13], [-9.87, 6.85, 25.85], [-4.91, 6.94, 25.71], [-9.82, 0.75, 26.83], [-4.88, 0.86, 26.87], [-2.18, 2.72, 27.45], [-7.5, 2.64, 27.3], [-2.33, 5.75, 27.51], [-7.5, 5.68, 27.46], [-2.47, 7.61, 29.17], [-4.96, 8.15, 28.94], [-7.45, 7.54, 28.99], [-9.88, 7.96, 29.03], [-9.35, 3.31, 29.91], [-5.43, 2.43, 30.01], [-4.88, 4.97, 28.62], [-3.53, 2.12, 42.72], [-3.87, 0.25, 40.9], [-3.54, 2.13, 38.97], [-3.87, 0.25, 37.04], [-3.53, 2.12, 35.13], [-3.88, 0.25, 33.22], [-3.52, 2.16, 31.36], [-5.77, 0.63, 42.72], [-8.57, 7.0, 40.9], [-5.77, 0.63, 38.97], [-8.57, 7.0, 37.04], [-5.78, 0.63, 35.15], [-8.57, 6.99, 33.22], [-5.72, 0.57, 31.36], [-9.57, 1.37, 42.72], [-2.53, 7.75, 40.9], [-9.58, 1.38, 38.97], [-2.53, 7.75, 37.04], [-9.57, 1.37, 35.12], [-2.54, 7.77, 33.16], [-9.59, 1.38, 31.29], [-4.42, 8.12, 42.72], [-4.76, 6.25, 40.9], [-4.43, 8.12, 38.97], [-4.77, 6.25, 37.04], [-4.43, 8.14, 35.12], [-4.74, 6.27, 33.2], [-4.44, 8.1, 31.24], [-6.66, 6.62, 42.72], [-7.0, 4.75, 40.9], [-6.67, 6.62, 38.97], [-7.0, 4.75, 37.04], [-6.66, 6.63, 35.13], [-7.03, 4.76, 33.24], [-6.68, 6.61, 31.37], [-10.47, 7.37, 42.72], [-10.8, 5.5, 40.9], [-10.47, 7.37, 38.97], [-10.81, 5.5, 37.04], [-10.47, 7.37, 35.11], [-10.8, 5.52, 33.18], [-10.49, 7.36, 31.25], [-2.86, 5.87, 42.72], [-3.2, 4.0, 40.9], [-2.87, 5.87, 38.97], [-3.2, 4.0, 37.04], [-2.86, 5.87, 35.12], [-3.18, 3.98, 33.24], [-2.87, 5.87, 31.34], [-5.1, 4.37, 42.72], [-5.44, 2.5, 40.9], [-5.1, 4.37, 38.97], [-5.44, 2.5, 37.04], [-5.11, 4.38, 35.14], [-5.45, 2.49, 33.27], [-5.1, 4.39, 31.48], [-8.9, 5.12, 42.72], [-9.24, 3.25, 40.9], [-8.91, 5.12, 38.97], [-9.24, 3.25, 37.04], [-8.92, 5.12, 35.15], [-9.24, 3.27, 33.22], [-8.9, 5.14, 31.34], [-1.29, 3.62, 42.72], [-1.63, 1.75, 40.9], [-1.3, 3.62, 38.97], [-1.64, 1.75, 37.04], [-1.31, 3.62, 35.13], [-1.63, 1.74, 33.17], [-1.34, 3.64, 31.32], [-7.33, 2.87, 42.72], [-7.67, 1.0, 40.9], [-7.34, 2.88, 38.97], [-7.68, 1.0, 37.04], [-7.35, 2.87, 35.13], [-7.69, 0.99, 33.21], [-7.34, 2.89, 31.31]], "largest_force_eV_per_A": 0.035}, "notes_on_the_results": {"warnings": ["Ba₂HfS₄'s bare levels, and so the dipole, are those of its partly filled plane, and may be far from a real surface's. So may the line-up, where the crystals hardly bond.", "The Fermi level has reached r²SCAN's own conduction band, whose carriers hold it back, so the barriers are less sure. The edges are read just behind the relaxed atoms.", "A negative barrier's size isn't reliable, since the edges were corrected after the charge had settled, and the k-mesh misses the band's extremum. It means that there is little or no barrier, and that the other is about the gap.", "The joined cell has rearranged, moving an atom of Ba in Ba₂HfS₄ by 2.2 Å, and another search could end elsewhere.", "The crystals have begun to react or mix, and the values include that. These atoms have lost at least half of their shortest bonds to their own crystal, and are bonded to the other: 2 S of Ba₂HfS₄ (from Hf to Ir)."]}, "run_times": ["structure search with the learned potential PET-MAD and D3 (147 atoms): 301 s on 16 vCPUs (AMD EPYC).", "r²SCAN+rVV10 potentials and edges of a bulk crystal in our DFT code (7 atoms): 10 s on 16 vCPUs (AMD EPYC).", "HSE06 band edges of a bulk crystal in our DFT code (7 atoms): 9 s on 16 vCPUs (AMD EPYC).", "r²SCAN+rVV10 relaxation of a slab in our DFT code, 7 runs (70 to 147 atoms): 63 to 607 s each on 16 vCPUs (Intel Xeon).", "r²SCAN+rVV10 single point of a slab in our DFT code, 3 runs (147 atoms): 235 to 280 s each on 60 vCPUs (Intel Xeon).", "r²SCAN+rVV10 single point of a slab in our DFT code, 4 runs (70 to 77 atoms): 93 to 160 s each on 16 vCPUs (Intel Xeon)."]}